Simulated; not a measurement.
{"property": "ideal tensile strength", "host": "GaN", "host_structure": "wurtzite", "load": "tension along [0 0 0 1]", "guest": "Sc on 1 of 8 Ga sites", "cell": "Ga7ScN8", "series": ["The ideal strength of wurtzite GaN in tension along [0 0 0 1], with a guest on 1 of 8 Ga sites", "The ideal strength of wurtzite GaN in tension along [0 0 0 1], by its share of Sc on Ga sites"], "definition": "The crystal is stretched along [0 0 0 1], which is z, with its atoms and the other five stresses relaxed. The x axis is along [2 -1 -1 0]. The guests form an ordered, neutral superlattice, whether or not so much would dissolve. Its planes of guests can set the peak, so a random solution's strength may be quite different. The ideal strength is the first peak of the true stress against the engineering strain, along a path that keeps the cell's periodicity and the symmetry that the load leaves. It is an upper bound for a crystal with no defects, and real ones usually fail far below it.", "method": "r²SCAN, PBEsol and RPBE each relaxed the crystal and followed its own path, in VASP 6.6.1 (a patched build), in a cell of 16 atoms with 576 k-points and Gaussian smearing of 0.1 eV. All values are from plane waves to 600 eV and the PAW datasets Ga_h, Sc_sv_GW and N_GW_new. Stresses were corrected for the basis's Pulay stress. An optimiser of ours relaxed whatever the load's symmetry leaves free, until what was left should change the stress by about 1% or 0.02 GPa, though a point, even the peak, can be some 6% high where the crystal is about to give way. The highest point was then nudged, within that symmetry, and relaxed again more tightly. A fall of under 2% or 0.1 GPa isn't counted as a peak. The peak is the highest calculated point, so its strain can be off by half a step, and its stress can be about 2% low. HSE06 is a single point at r²SCAN's peak, on 18 k-points. Its stress is the slope of its energy along that path, with r²SCAN's change to the finer mesh added, so it only estimates its own peak. The runs had no spin. With no load, the cell was also relaxed from a shake, which found nothing over 0.015 eV lower. It was then relaxed with each unlike bond of the guest pulled open by 1 Å, which found nothing over 0.01 eV lower. The pure host's path, on its own usual k-mesh, was tested near its highest stress, and further back if it was unstable there. The test took the phonons by finite displacements (Phonopy), at the 8 wavevectors of a supercell of 32 atoms with 81 k-points, and long waves in every direction from the elastic constants under that stress. It misses instabilities at other wavevectors, and any that has healed by that strain. Wavevectors are in the conventional cell's reciprocal vectors. Gaps are those on the k-mesh. There is no spin–orbit coupling, zero-point motion or temperature.", "known_errors": "Values of this sort haven't been checked against measurements. In a sample of cases, a finer k-mesh with less smearing moved most peaks by under 1%, but several metals' by up to 7%. Where a curve pauses, the mesh can also decide whether that pause counts as the first peak, and so change the value severalfold. Single points in a second code, our DFT code, on the same structures gave most peak stresses within 2%, and all over 1 GPa within 6%. Where PBEsol's peak was estimated in the same way as HSE06's, as a test, it missed that functional's own by 1% at the median, but by over 10% in a few cases. ", "peak_stress_GPa": {"r2SCAN": 30.1, "PBEsol": 29.6, "RPBE": 23.1, "HSE06": 30.5}, "agreement": "The methods span 7.4 GPa, or 26% of their mean size.", "strain_at_the_peak_percent": {"r2SCAN": 13.3, "PBEsol": 13.8, "RPBE": 12.5}, "how_the_path_ends": {"r2SCAN, PBEsol and RPBE": "The stress passes through a smooth peak."}, "earlier_instability": "Whether a distortion that the path forbids sets in earlier wasn't tested. In r²SCAN, in the pure host, no tested phonon or long wave is clearly unstable at a strain of 12.5%, where the stress is 99% of its highest.", "pure_host_peak_stress_on_the_same_k_points_GPa": {"r2SCAN": 34.6, "PBEsol": 33.5, "RPBE": 26.1}, "change_from_the_pure_host_percent": {"r2SCAN": -12.8, "PBEsol": -11.8, "RPBE": -11.6}, "agreement_on_the_change": "The methods agree on the sign. They span 1.2 percentage points, or 10% of their mean size.", "unstrained_crystal": {"space_group": "P3m1 (156)", "conventional_cell_to_which_the_indices_refer_as_a_mean_over_the_supercell": {"r2SCAN": {"a_ang": 3.229, "c_ang": 5.217, "gamma": 120.0}, "PBEsol": {"a_ang": 3.225, "c_ang": 5.212, "gamma": 120.0}, "RPBE": {"a_ang": 3.285, "c_ang": 5.311, "gamma": 120.0}}, "volume_that_the_guest_adds_good_to_about_1_r2SCAN_ang3": 5.7, "structure_r2SCAN": {"cell_ang": [[0.0, 0.0, 5.217], [6.458, 0.0, 0.0], [-3.229, 5.593, 0.0]], "atoms_ang": ["Ga 1.639 0.918 2.614", "N 0.000 1.864 2.086", "N 1.687 0.891 4.557", "Ga -1.608 4.665 -0.008", "Ga 0.000 3.756 2.614", "N -1.619 4.658 1.958", "N 0.000 3.812 4.557", "Ga 3.229 1.857 -0.008", "Ga 4.820 0.918 2.614", "N 3.229 1.870 1.958", "N 4.772 0.891 4.557", "Ga 1.608 4.665 -0.008", "Ga 3.229 3.729 2.600", "N 1.619 4.658 1.958", "N 3.229 3.729 4.572", "Sc 0.000 1.864 -0.020"]}}, "path_r2SCAN": {"columns": ["strain_percent", "stress_GPa", "energy_meV_per_atom", "volume_change_percent", "strain_along_x_percent", "strain_along_y_percent", "the_Ga–N_bond_that_stretches_most_ang", "gap_eV"], "rows": ["0.0 | -0.02 | 0.0 | 0.0 | 0.0 | 0.0 | 1.972 | 2.58", "1.0 | 2.91 | 1.0 | 0.5 | -0.2 | -0.2 | 1.983 | 2.51", "2.5 | 7.31 | 6.6 | 1.4 | -0.5 | -0.5 | 2.003 | 2.39", "5.0 | 14.5 | 26.3 | 2.9 | -1.0 | -1.0 | 2.043 | 2.16", "7.5 | 21.1 | 58.1 | 4.5 | -1.4 | -1.4 | 2.092 | 1.9", "10.0 | 26.6 | 100.6 | 6.3 | -1.7 | -1.7 | 2.154 | 1.62", "12.5 | 30.0 | 150.8 | 8.4 | -1.9 | -1.9 | 2.252 | 1.38", "12.9 | 30.0 | 159.2 | 8.7 | -1.9 | -1.9 | 2.293 | 1.36", "13.3 | 30.1 | 167.6 | 9.1 | -1.9 | -1.9 | 2.323 | 1.34", "15.0 | 29.3 | 203.5 | 10.8 | -1.8 | -1.8 | 2.436 | 1.28"]}, "path_PBEsol_strain_percent_and_stress_GPa": "0.0 -0.01; 1.0 2.71; 2.5 6.93; 5.0 13.8; 7.5 20.1; 10.0 25.5; 12.5 29.0; 13.8 29.6; 15.0 29.1; 15.6 28.3; 16.2 22.5; 17.5 22.7", "path_RPBE_strain_percent_and_stress_GPa": "0.0 -0.01; 1.0 2.56; 2.5 6.34; 5.0 12.4; 7.5 17.7; 10.0 21.6; 12.5 23.1; 13.8 22.4; 15.0 17.9", "at_the_highest_stress_r2SCAN": {"space_group": "P3m1 (156)", "stresses_xx_yy_zz_yz_xz_xy_GPa_tension_positive": [0.01, 0.01, 30.1, 0.0, 0.0, 0.0], "bonds_in_the_cell_with_their_lengths_unstrained_and_here_ang": ["1 Ga–N: 1.97 to 2.32", "3 Ga–N: 1.97 to 2.26", "3 Ga–N: 1.94 to 2.13", "1 Sc–N: 2.11 to 2.25", "6 Ga–N: 1.93 to 1.95", "3 Sc–N: 2.05 to 2.07", "6 Ga–N: 1.97 to 1.98", "3 Ga–N: 1.96 to 1.95", "3 Ga–N: 1.98 to 1.96", "3 Ga–N: 1.97 to 1.95"], "structure": {"cell_ang": [[0.0, 0.0, 5.911], [6.338, 0.0, 0.0], [-3.169, 5.489, 0.0]], "atoms_ang": ["Ga 1.599 0.906 3.002", "N 0.000 1.830 2.376", "N 1.617 0.896 5.128", "Ga -1.576 4.579 -0.043", "Ga 0.000 3.676 3.002", "N -1.575 4.579 2.216", "N 0.000 3.697 5.128", "Ga 3.169 1.820 -0.043", "Ga 4.739 0.906 3.002", "N 3.169 1.819 2.216", "N 4.721 0.896 5.128", "Ga 1.576 4.579 -0.043", "Ga 3.169 3.659 2.868", "N 1.575 4.579 2.216", "N 3.169 3.659 5.191", "Sc 0.000 1.830 0.122"]}}, "gaps_there_on_HSE06's_mesh_eV": {"HSE06": 2.1, "r2SCAN": 1.34}, "run_times": ["r²SCAN relaxation of the crystal, in VASP, 2 runs (4 atoms): 76 to 266 s each on 16 vCPUs (AMD EPYC).", "r²SCAN relaxations of the crystal with its guest, in VASP (16 atoms): 1,785 s on 32 vCPUs (AMD EPYC).", "r²SCAN relaxation of the crystal, in VASP, 2 runs (16 atoms): 2,119 to 4,158 s each on 32 vCPUs (AMD EPYC, Intel Xeon).", "r²SCAN relaxations along the path, in VASP, 3 runs (16 atoms): 190 to 1,502 s each on 32 vCPUs (AMD EPYC, Intel Xeon).", "r²SCAN relaxations along the path, in VASP, 2 runs (4 atoms): 985 to 1,068 s each on 16 vCPUs (AMD EPYC).", "r²SCAN phonons and stiffness of the unstrained crystal, in VASP (32 atoms): 2,977 s on 32 vCPUs (AMD EPYC).", "r²SCAN phonons and stiffness of the strained crystal, in VASP (32 atoms): 2,369 s on 32 vCPUs (Intel Xeon).", "HSE06 single point at the peak, in VASP (16 atoms): 1,542 s on 32 vCPUs (Intel Xeon).", "r²SCAN single point at the peak, in VASP (16 atoms): 57 s on 32 vCPUs (AMD EPYC).", "PBEsol relaxation of the crystal, in VASP (16 atoms): 357 s on 32 vCPUs (AMD EPYC).", "PBEsol relaxations along the path, in VASP, 3 runs (16 atoms): 1,238 to 1,337 s each on 32 vCPUs (AMD EPYC, Intel Xeon).", "PBEsol relaxation of the crystal, in VASP (4 atoms): 56 s on 16 vCPUs (Intel Xeon).", "PBEsol relaxations along the path, in VASP (4 atoms): 428 s on 16 vCPUs (AMD EPYC).", "RPBE relaxation of the crystal, in VASP (16 atoms): 525 s on 32 vCPUs (AMD EPYC).", "RPBE relaxations along the path, in VASP, 2 runs (16 atoms): 339 to 1,923 s each on 32 vCPUs (AMD EPYC).", "RPBE relaxation of the crystal, in VASP (4 atoms): 56 s on 16 vCPUs (AMD EPYC).", "RPBE relaxations along the path, in VASP (4 atoms): 393 s on 16 vCPUs (AMD EPYC)."]}